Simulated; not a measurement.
{"formula": "PbAc3Ga5O14", "space_group": "P321", "property": "lattice thermal conductivity", "of": {"temperature_K": 300}, "method": {"name": "the phonons' Boltzmann equation with three-phonon, four-phonon and isotope scattering, and wave-like tunnelling between branches, on forces from r²SCAN", "program": "The DFT code, phono3py 4.13 and FourPhonon 1.3, with our own scripts for the force constants", "known_error": "In our test of r²SCAN near 300 K on 44 crystals that are bonded in three dimensions, it lay typically 13% above single crystals' measured values and 50% above polycrystals', and one in ten was off by a factor of 2."}, "notes": ["The crystal is taken as perfectly ordered, and any mixing of its elements on one kind of site, as in a solid solution, would usually lower the conductivity, and greatly if their masses differ widely.", "The conductivity is a mean over directions, for the perfect lattice as it is at 0 K, whether or not that survives to this temperature.", "The force constants were fitted to the forces in 62 randomly displaced supercells, with Born charges found by perturbation theory with r²SCAN.", "The strongest bonds set the cubic forces' share, which says little of a loosely held atom.", "The carriers' medians are weighted by the heat that each mode carries, and that of the free path needn't be the product of the other two. These medians follow whichever modes still carry the heat, so more scattering can raise them.", "Branches are counted from the lowest at each wavevector.", "The phonons' mesh has 225 wavevectors, and a listed mode's share of the heat is that of all its equivalent wavevectors together. The modes nearest Γ also stand for the longer waves that the mesh misses, so their shares, and those of the lowest frequencies, depend on the mesh. The four-phonon rates are sampled at random, so the lifetime and share of a mode that is scattered mostly that way can be far off.", "Tunnelling between branches is in the conductivity, and is left out of the shares of the heat and of the medians.", "An element's sites are numbered in the order in which the structure lists them.", "Ac is taken as one isotope, and the defects that radioactive decay leaves in a real crystal, which lower its conductivity, are left out.", "Wavevectors q are in the reciprocal axes of the conventional cell.", "The vibrations are calculated without spin–orbit coupling, which can shift them with such heavy atoms.", "The remaining notes are on the crystal's structure and ground state.", "The gap in r²SCAN is typically 20 to 30% too narrow, by our tests."], "structure": {"cell": {"a": 8.468, "c": 5.27}, "sites": [["Pb", "1a", 0, 0, 0], ["Ga", "2d", "1/3", "2/3", 0.4742], ["Ga", "3f", 0.7513, 0, 0.5], ["Ac", "3e", 0.4309, 0, 0], ["O", "2d", "1/3", "2/3", 0.8173], ["O", "6g", 0.0922, 0.2341, 0.7528], ["O", "6g", 0.1531, 0.6938, 0.3146]], "relaxed_in": "r²SCAN", "starting_structure": "a guess, made by putting other elements into another crystal's structure, and relaxing or resizing it with learned potentials"}, "values": {"conductivity_W_per_m_K": 1.3, "conductivity_by_axis_W_per_m_K": {"a": 1.1, "b": 1.1, "c": 1.7}, "isotopically_pure_conductivity_W_per_m_K": 1.3, "conductivity_in_100_nm_grains_W_per_m_K": 1.2, "conductivity_by_axis_within_one_100_nm_grain_W_per_m_K": {"a": 1.1, "b": 1.1, "c": 1.5}, "frequency_below_which_heat_is_carried_in_100_nm_grains_cm-1": {"50%": 55, "90%": 311}, "percent_of_heat_by_the_lowest_three_branches_in_100_nm_grains": 46, "lattice_thermal_diffusivity_mm2_per_s": 0.57, "isochoric_heat_capacity_MJ_per_m3_K": 2.29, "heat_carriers": {"median_free_path_nm": 7.5, "median_speed_km_per_s": 1.9, "median_lifetime_ps": 3.4, "percent_of_heat_capacity_that_carries_half_the_heat": 0.96}, "frequency_below_which_heat_is_carried_cm-1": {"50%": 52, "90%": 274}, "percent_of_heat_by_frequency_cm-1": {"0 to 50": 49, "50 to 100": 25, "100 to 150": 8, "150 to 200": 3, "200 to 250": 4, "250 to 300": 2, "300 to 350": 1, "350 to 400": 2, "400 to 450": 2, "over 450": 4}, "percent_of_heat_by_branch": {"1": 17, "2": 29, "3": 4, "4": 14, "5": 2, "6": 1, "7 to 69": 32}, "modes_that_carry_the_most_heat": [{"branch": 2, "at": "q = (0, 1/5, 1/9)", "equivalent_wavevectors": 6, "frequency_cm-1": 29, "speed_km_per_s": 2.4, "lifetime_ps": 20, "percent_of_heat": 7.0}, {"branch": 4, "at": "q = (0, 1/5, 1/9)", "equivalent_wavevectors": 6, "frequency_cm-1": 55, "speed_km_per_s": 3.9, "lifetime_ps": 5.8, "percent_of_heat": 5.5}, {"branch": 1, "at": "q = (1/5, 0, 0)", "equivalent_wavevectors": 6, "frequency_cm-1": 21, "speed_km_per_s": 2.2, "lifetime_ps": 13, "percent_of_heat": 4.7}, {"branch": 4, "at": "q = (1/5, 0, 0)", "equivalent_wavevectors": 6, "frequency_cm-1": 43, "speed_km_per_s": 4.0, "lifetime_ps": 3.4, "percent_of_heat": 4.2}, {"branch": 2, "at": "q = (1/5, 0, 0)", "equivalent_wavevectors": 6, "frequency_cm-1": 22, "speed_km_per_s": 2.4, "lifetime_ps": 8.1, "percent_of_heat": 3.7}, {"branch": 2, "at": "q = (1/5, 0, 1/9)", "equivalent_wavevectors": 6, "frequency_cm-1": 29, "speed_km_per_s": 2.3, "lifetime_ps": 9.3, "percent_of_heat": 3.2}, {"branch": 2, "at": "q = (0, 0, 1/9)", "equivalent_wavevectors": 2, "frequency_cm-1": 18, "speed_km_per_s": 2.4, "lifetime_ps": 25, "percent_of_heat": 3.0}, {"branch": 1, "at": "q = (0, 0, 1/9)", "equivalent_wavevectors": 2, "frequency_cm-1": 17, "speed_km_per_s": 2.5, "lifetime_ps": 22, "percent_of_heat": 2.8}], "heat_capacity_weighted_anharmonic_linewidth_percent_of_frequency": 3.7, "cubic_forces_at_classical_thermal_displacements_percent_of_harmonic": 16, "four_phonon_percent_of_heat_carrying_phonons_scattering": 18, "tunnelling_percent_of_conductivity": 36}, "ground_state": {"method": "r²SCAN", "program": "dft", "energy_above_hull_meV_per_atom": 0, "magnetic_order": "none"}, "notes_on_the_results": {"notes": ["The conductivity would be 27% higher without four-phonon scattering, and 1% lower in the relaxation-time approximation.", "Our own correction for the longest sound waves, which phono3py's mesh samples poorly, gives 10% of the conductivity.", "The grains' walls are taken to scatter every phonon. The conductivity in grains includes 0.47 W/(m K) of tunnelling, which was calculated again with the walls' scattering added to the modes' widths. The values by axis within one grain include tunnelling.", "Tunnelling isn't calculated again for the mean values without four-phonon scattering and with one isotope of each element, but is held at 0.47 W/(m K).", "By the fitted force constants, the lowest optical mode at Γ is 29 cm⁻¹, with 57% of its kinetic energy on O (50% on O3), 29% on Ac and 11% on Ga; and the lowest mode of the waves that double the cell, at M, is 44 cm⁻¹, with 52% of its kinetic energy on Ac, 20% on Pb, 16% on Ga (11% on Ga2) and 12% on O. Under 40 cm⁻¹ the fit can be off by tens of cm⁻¹, and can hide a weak instability. A mode can be low because its atoms are heavy, so these shares needn't show which atom is held most loosely.", "A separate calculation of its harmonic spectrum, by frozen waves, found no imaginary mode at its own wavevectors."]}, "run_times": {"this_property": ["Drawing of randomly displaced supercells: 2 s on 4 vCPUs (AMD EPYC).", "r²SCAN single point, 66 runs: from 25 s (69 atoms, 4 k-points) to 3.4 min (115 atoms, 2×2×2 k-mesh) on 16 vCPUs (Intel Xeon), summing to 75 min.", "r²SCAN DFPT permittivity and Born charges with their ground state (23 atoms, 36 k-points, 6×6×6 k-mesh for the field's response in a reduced basis): 14 min on 16 vCPUs (Intel Xeon).", "phono3py and FourPhonon, phonon Boltzmann transport with three-phonon scattering and randomly sampled four-phonon processes, after a fit of force constants to given forces (23 atoms, 225 three-phonon q-points): 2.8 min on 16 vCPUs (Intel Xeon).", "Together these used 24 vCPU-hours."]}}